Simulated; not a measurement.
{"property": "how strain changes a point defect's energies", "host": "silicon", "formula": "Si", "defect": "B on a site of Si paired with an interstitial Fe", "symbol": "B_Si–Fe_i", "method": "Plane-wave PAW DFT, in a supercell of 256 sites with one k-point away from Γ, Gaussian smearing of 0.01 eV and no symmetry, at 0 K and without vibrations, dispersion or spin–orbit coupling. Each charge starts from its own lowest site, structure and spin, which a search of many sites, rebonded shapes and random moves had found in r²SCAN and HSE06, without strain and with an older build. HSE06 relaxed the atoms to 0.005 eV/Å without strain, and to 0.01 at each strain of the series. DD-r²SCAN and r²SCAN each moved the atoms again, without strain. Each method has its own lattice and elastic constants, and its cutoff's middle is 390 eV in HSE06, 570 eV in DD-r²SCAN and 570 eV in r²SCAN. DD-r²SCAN is a dielectric-dependent global hybrid on r²SCAN, whose 8.5% of exact exchange is the inverse of r²SCAN's optical permittivity. G₀W₀ gives only the slope of the host's gap, on r²SCAN's orbitals and lattice and among 6×6×6 k-points, and warned that its gap or screening isn't converged. Each relaxed cell was searched for lower electronic states, with an open shell's net spin held. A strained one starts from the unstrained structure and magnetic order, so another form may come lower under strain. Dipoles come from the stress less the perfect supercell's, averaged over the defect's own symmetry. Charged formation energies have Kumagai and Oba's correction, with r²SCAN's static permittivity and its slope in the strain. Their dipoles take the band edge's own slope, in place of the program's estimated offset.", "known_error": "Against measurements, and as a share of their mean size, HSE06 missed the volumes of 12 dopants in Si, Ge, GaAs and diamond by 20% on average, the pressure shifts of 16 levels in Si, Ge, GaAs and InP by 19%, and the traceless dipoles of 6 defects in Si and diamond by 26%, with every clear sign right. Most of those levels' shifts are largely the band's own. No other host was checked, and so no oxide or nitride.", "definitions": "Strain and stress are positive in tension. The conventional cell's a lies along x and its b in the plane of x and y, and tensors are listed as xx, yy, zz, yz, xz and xy. The elastic dipole is minus the formation energy's slope in the strain, with the atoms' chemical potentials fixed. The relaxation volume is that energy's slope in the pressure, where 1 Å³ is 6.24 meV/GPa. It's the crystal's change of volume at a fixed number of sites. An atom's listed neighbours are only its nearest, and may leave out bonds that are over about a tenth longer. A charged defect's values depend on where its electrons go, and have the Fermi level tied to the valence band's top unless they name the conduction band. Where a strain splits either edge, dipoles and slopes take its mean, while the series takes the highest valence state and the lowest conduction one. Under biaxial strain the crystal is a film on the named plane with a free face, and under uniaxial stress a bar along the named direction with free sides, both by linear elasticity. Planes or directions that are alike in HSE06 are listed apart where another method tells them apart. They may be alike only by chance. Otherwise that method's state has less symmetry, or a slight distortion was averaged away in HSE06, and then which of them is singled out is arbitrary. Slopes are for the printed orientation under each equivalent plane or direction. The series takes at each sign the one that lowers the energy most, as if the defect could turn. Each charge is oriented and turned by itself, so the difference of two charges' printed slopes needn't be a level's.", "notes": [], "host_crystal": {"space_group": "Fd-3m", "a_b_c_Å": {"HSE06": [5.439, 5.439, 5.439], "DD-r²SCAN": [5.438, 5.438, 5.438], "r²SCAN": [5.444, 5.444, 5.444]}, "volume_per_atom_Å3": {"HSE06": 20.11, "DD-r²SCAN": 20.1, "r²SCAN": 20.17}, "bulk_modulus_GPa": {"HSE06": 98, "DD-r²SCAN": 99, "r²SCAN": 97}, "elastic_constants_in_HSE06_GPa": {"C11": 169, "C12": 63, "C44": 81}, "band_gap_eV": {"HSE06": 1.14, "DD-r²SCAN": 1.13, "r²SCAN": 0.77}, "gap_under_pressure_meV_per_GPa": {"HSE06": -17.8, "DD-r²SCAN": -17.0, "r²SCAN": -17.7, "G₀W₀": -15.4}, "dipole_to_add_per_unit_charge_for_the_conduction_band_in_HSE06_eV": [-1.7, -1.7, -1.7, 0.0, 0.0, 0.0]}, "states": [{"charge": 1, "net_spin_μB": 4, "structure_in_HSE06": {"point_group_within_0.04_Å": "m", "in_words": "One Fe lies between the sites, with 1 B at 2.17 Å and 6 Si at 2.44 to 2.64 Å. One B has 4 Si at 2.10 to 2.16 Å and 1 Fe at 2.17 Å, and lies on a site of Si, which in the perfect crystal has 4 neighbours at a mean 2.35 Å. The largest moments, in μB, are 3.07 on Fe.", "nearest_atoms_Å": ["Fe 0.66 -0.61 0.61", "B -0.66 0.61 -0.61", "Si -1.86 1.83 -1.83", "Si -1.97 -0.58 0.58", "Si 0.56 1.93 0.58", "Si 0.56 -0.58 -1.93", "Si 2.05 -2.12 -0.71", "Si 2.05 0.71 2.12", "Si -0.72 -2.07 2.07"]}, "Bader_charges_and_volumes_in_HSE06": "Fe +0.64 e and 11.7 Å³; B -1.33 e and 15.7 Å³", "elastic_dipole_eV": {"HSE06": [-6.0, -5.7, -5.7, 1.0, -1.3, 1.3], "DD-r²SCAN": [-6.7, -6.4, -6.4, 0.8, -1.4, 1.4], "r²SCAN": [-7.2, -7.1, -7.1, 0.3, -1.5, 1.5]}, "relaxation_volume_Å3": {"HSE06": -9.5, "DD-r²SCAN": -10.5, "r²SCAN": -11.8}, "relaxation_volume_with_the_Fermi_level_at_the_conduction_band_Å3": {"HSE06": -12.3, "DD-r²SCAN": -13.2, "r²SCAN": -14.6}, "slopes_of_the_formation_energy": {"meV_per_%_of_biaxial_strain": {"(0 0 1), (0 1 0)": {"HSE06": 75, "DD-r²SCAN": 84, "r²SCAN": 91}, "(1 0 0)": {"HSE06": 69, "DD-r²SCAN": 78, "r²SCAN": 89}}, "meV_per_%_of_strain_under_uniaxial_stress": {"[1 1 0], [1 0 -1]": {"HSE06": 22, "DD-r²SCAN": 24, "r²SCAN": 27}, "[1 -1 0], [1 0 1]": {"HSE06": 49, "DD-r²SCAN": 55, "r²SCAN": 58}, "[0 1 1]": {"HSE06": 22, "DD-r²SCAN": 28, "r²SCAN": 39}, "[0 1 -1]": {"HSE06": 43, "DD-r²SCAN": 45, "r²SCAN": 45}}}}, {"charge": 0, "net_spin_μB": 3, "structure_in_HSE06": {"point_group_within_0.04_Å": "3m", "in_words": "One B has 4 Si at 2.06 to 2.12 Å and 1 Fe at 2.26 Å, and lies on a site of Si, which in the perfect crystal has 4 neighbours at a mean 2.35 Å. One Fe lies between the sites, with 1 B at 2.26 Å, 3 Si at 2.41 Å and 3 Si at 2.56 Å. The largest moments, in μB, are 2.61 on Fe.", "nearest_atoms_Å": ["B 0.65 -0.65 -0.65", "Fe -0.65 0.65 0.65", "Si 1.84 -1.84 -1.84", "Si 1.91 0.56 0.56", "Si -0.56 0.56 -1.91", "Si -0.56 -1.91 0.56", "Si -2.07 2.07 -0.68", "Si -2.07 -0.68 2.07", "Si 0.68 2.07 2.07"]}, "Bader_charges_and_volumes_in_HSE06": "B -1.38 e and 15.6 Å³; Fe +0.41 e and 12.1 Å³", "elastic_dipole_eV": {"HSE06": [-7.4, -7.4, -7.4, -0.6, 0.6, 0.6], "DD-r²SCAN": [-7.9, -7.9, -7.9, -0.6, 0.6, 0.6], "r²SCAN": [-8.3, -8.3, -8.3, -0.8, 0.8, 0.8]}, "relaxation_volume_Å3": {"HSE06": -12.1, "DD-r²SCAN": -12.7, "r²SCAN": -13.7}, "slopes_of_the_formation_energy": {"meV_per_%_of_biaxial_strain": {"(0 0 1), (0 1 0), (1 0 0)": {"HSE06": 93, "DD-r²SCAN": 100, "r²SCAN": 105}}, "meV_per_%_of_strain_under_uniaxial_stress": {"[1 1 0], [1 0 1], [0 1 -1]": {"HSE06": 37, "DD-r²SCAN": 40, "r²SCAN": 41}, "[1 -1 0], [1 0 -1], [0 1 1]": {"HSE06": 50, "DD-r²SCAN": 53, "r²SCAN": 57}}}}], "levels": [{"transition": "(+1/0)", "notes": ["In r²SCAN it lies outside the gap."], "above_the_valence_band_eV": {"HSE06": 0.08, "DD-r²SCAN": 0.01, "r²SCAN": -0.14}, "growth_of_its_distance_from_the_valence_band_meV_per_GPa": {"HSE06": -16, "DD-r²SCAN": -14, "r²SCAN": -12}, "growth_of_its_distance_from_the_conduction_band_meV_per_GPa": {"HSE06": -2, "DD-r²SCAN": -3, "r²SCAN": -6}}], "agreement_of_the_methods": "Each of the defect's volumes and slopes has 3 methods. Of the 14 that aren't close to zero, they agree on every sign, and their range is a median 17% of the largest size. They agree on the order of the charges' volumes.", "series_in_HSE06": {"hydrostatic_pressure": {"volume_change_%": [-1.5, 0.0, 1.5], "pressure_GPa": [1.52, 0.0, -1.42], "band_gap_eV": [1.109, 1.136, 1.162], "charge_+1": {"change_in_formation_energy_meV": [-89, 0, 85], "the_same_at_the_conduction_band_meV": [-116, 0, 111], "mean_distance_from_Fe_to_its_1_nearest_B_Å": [2.167, 2.173, 2.178], "mean_distance_from_B_to_its_4_nearest_Si_Å": [2.125, 2.139, 2.153]}, "charge_0": {"change_in_formation_energy_meV": [-113, 0, 109], "mean_distance_from_B_to_its_4_nearest_Si_Å": [2.094, 2.106, 2.118], "mean_distance_from_Fe_to_its_1_nearest_B_Å": [2.253, 2.263, 2.272]}, "(+1/0)_above_the_valence_band_eV": [0.054, 0.078, 0.102]}, "biaxial_strain_on_(0 0 1)_unless_another_is_named": {"strain_%": [-2.0, -1.0, 0.0, 1.0, 2.0], "stress_GPa": [-3.92, -1.9, 0.0, 1.8, 3.49], "volume_change_per_unit_strain": 1.26, "band_gap_eV": [0.89, 1.015, 1.136, 0.965, 0.799], "rise_of_the_valence_top_beyond_its_mean_slope_meV": [97, 46, 0, 86, 169], "what_spin–orbit_coupling_would_add_to_that_rise_meV": [0, 0, 0, -14, -16], "charge_+1": {"plane": ["(0 0 1)", "(0 0 1)", null, "(1 0 0)", "(1 0 0)"], "change_in_formation_energy_meV": [-65, -32, 0, 152, 297], "the_same_at_the_conduction_band_meV": [-311, -153, 0, -19, -40], "mean_distance_from_Fe_to_its_1_nearest_B_Å": [2.16, 2.166, 2.173, 2.174, 2.171], "mean_distance_from_B_to_its_4_nearest_Si_Å": [2.116, 2.127, 2.139, 2.151, 2.164]}, "charge_0": {"change_in_formation_energy_meV": [-189, -94, 0, 92, 183], "mean_distance_from_B_to_its_4_nearest_Si_Å": [2.085, 2.096, 2.106, 2.116, 2.127], "mean_distance_from_Fe_to_its_1_nearest_B_Å": [2.247, 2.254, 2.263, 2.27, 2.278]}, "(+1/0)_above_the_valence_band_eV": [-0.046, 0.016, 0.078, 0.018, -0.036], "notes": ["At -2% and +2%, (+1/0) lies in the valence band, so the charge +1 isn't stable in the gap there, though the supercell holds it."]}, "uniaxial_stress_along_[1 1 0]_unless_another_is_named": {"strain_%": [-1.0, 0.0, 1.0], "stress_GPa": [-1.76, 0.0, 1.7], "volume_change_per_unit_strain": 0.59, "band_gap_eV": [1.027, 1.136, 1.048], "rise_of_the_valence_top_beyond_its_mean_slope_meV": [74, 0, 40], "what_spin–orbit_coupling_would_add_to_that_rise_meV": [-13, 0, -5], "charge_+1": {"direction": ["[1 -1 0]", null, "[1 1 0]"], "change_in_formation_energy_meV": [23, 0, 61], "the_same_at_the_conduction_band_meV": [-86, 0, -27], "mean_distance_from_Fe_to_its_1_nearest_B_Å": [2.164, 2.173, 2.169], "mean_distance_from_B_to_its_4_nearest_Si_Å": [2.134, 2.139, 2.145]}, "charge_0": {"direction": ["[1 -1 0]", null, "[1 1 0]"], "change_in_formation_energy_meV": [-50, 0, 37], "mean_distance_from_B_to_its_4_nearest_Si_Å": [2.102, 2.106, 2.112], "mean_distance_from_Fe_to_its_1_nearest_B_Å": [2.253, 2.263, 2.26]}, "(+1/0)_above_the_valence_band_eV": [0.004, 0.078, 0.055]}}, "run_times": ["HSE06 relaxation and search for lower states of the perfect supercell, in the DFT code (256 atoms): 30 s on one H200.", "HSE06 relaxation and search for lower states, in the DFT code, 2 runs (257 atoms): 84 to 94 s each on one H100.", "HSE06 relaxations and searches for lower states under strain of the perfect supercell, in the DFT code, 2 runs (256 atoms): 59 to 105 s each on one H100.", "HSE06 relaxations and searches for lower states under strain of the perfect supercell, in the DFT code, 3 runs (256 atoms): 61 to 110 s each on one H200.", "HSE06 relaxations and searches for lower states under strain, in the DFT code, 2 runs (257 atoms): 453 to 524 s each on one H100.", "DD-r²SCAN relaxation and search for lower states of the perfect supercell, in the DFT code (256 atoms): 62 s on one H200.", "DD-r²SCAN relaxation and search for lower states, in the DFT code, 2 runs (257 atoms): 87 to 122 s each on one H100.", "r²SCAN relaxation and search for lower states of the perfect supercell, in the DFT code (256 atoms): 229 s on 16 vCPUs (AMD EPYC).", "r²SCAN relaxation and search for lower states, in the DFT code, 2 runs (257 atoms): 536 to 571 s each on 16 vCPUs (AMD EPYC)."]}